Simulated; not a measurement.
{"property": "segregation of a dopant, solute or vacancy to a planar fault", "host": "SiC", "host_structure": "6H", "fault": "single Shockley stacking fault (4,2) on (0 0 0 1)", "guest": "Te on a site of Si, neutral", "series": ["Guests on sites of Si at the single Shockley stacking fault (4,2) on (0 0 0 1) in 6H-SiC"], "definition": "A segregation energy is that of the cell with the guest at a site, less that with it at the reference, 14.2 Å from the fault's middle. A negative one means that the fault binds the guest. The fault's numbers are Zhdanov's, counted towards the Si face. The record is for this charge alone, which needn't be the stable one. The perfect crystal has three unlike sites, of which two were tried far from the fault, and the reference is the lower, which is hexagonal. Far from the fault the cubic one lies 0.016 eV higher in r²SCAN, and that much of such a site's energy isn't the fault's doing.", "method": "r²SCAN, with plane waves and PAW, in a fixed periodic cell of 288 sites, in which the faults lie 30 Å apart and the guest 10.7 Å from its images. The learned potential PET-MAD, which knows no charge, relaxed 24 starts, with the guest or its neighbours pushed off each site. r²SCAN relaxed every atom, from each ideal site, and from six pushes of the guest or a neighbour, shaken and without symmetry. The plane waves faded out smoothly about a cutoff of 390 eV, with Gaussian smearing of 0.01 eV, and energies are taken to zero width. The k-mesh was 2×2×1, shifted off Γ. The DFT code's search for lower electronic states ran on each final structure, and included magnetic ones. HSE06 and PBEsol repeated the main sites as single points on r²SCAN's structures, at 390 and 390 eV. The structures were scaled by 1.000 for PBEsol, which brings the pure host to that functional's own volume. There is no spin–orbit coupling, and no vibration or temperature. Neighbours are listed out to 2.30 Å, or to 1.22 times the nearest one's distance if that is more.", "known_errors": "No segregation energy has been checked against a measurement. Wider or longer cells moved ten guests' energies by 0.003 eV (3%) on average, and at most by 0.019. A search with about three times the starts, and harder shakes, changed one of 32 cases drawn at random by over 0.01 eV: an interstitial H, by 0.08. None of those guests had a lone pair.", "segregation_energy_on_the_site_nearest_the_fault's_middle_eV": {"r2SCAN": -0.147, "HSE06": -0.151, "PBEsol": -0.168}, "agreement": "The methods agree on the sign. They span 0.021, or 14% of their mean size.", "lowest_site_near_the_fault": {"height_ang": -3.47, "segregation_energy_eV": {"r2SCAN": -0.18, "HSE06": -0.184, "PBEsol": -0.202}}, "sites": [{"height_ang": -0.95, "segregation_energy_eV": {"r2SCAN": -0.147, "HSE06": -0.151, "PBEsol": -0.168}, "r2SCAN": {"without_the_guest": {"stacking": "cubic", "neighbours_ang": "4 C at 1.886", "bader_charge_e": 2.89}, "neighbours_ang": "2 C at 2.086, 1 C at 2.098, 1 C at 2.228", "move_off_the_site_ang": 0.33, "bader_charge_e": 1.24, "gap_on_a_mesh_that_misses_the_band_edges_eV": 0.66}}, {"height_ang": 1.57, "segregation_energy_eV": {"r2SCAN": -0.039, "HSE06": -0.032, "PBEsol": -0.049}, "r2SCAN": {"without_the_guest": {"stacking": "hexagonal", "neighbours_ang": "3 C at 1.886, 1 C at 1.894", "bader_charge_e": 2.89}, "neighbours_ang": "3 C at 2.090, 1 C at 2.261", "move_off_the_site_ang": 0.35, "bader_charge_e": 1.22, "gap_on_a_mesh_that_misses_the_band_edges_eV": 0.68}}, {"height_ang": -3.47, "segregation_energy_eV": {"r2SCAN": -0.18, "HSE06": -0.184, "PBEsol": -0.202}, "r2SCAN": {"without_the_guest": {"stacking": "cubic", "neighbours_ang": "4 C at 1.886", "bader_charge_e": 2.89}, "neighbours_ang": "2 C at 2.085, 1 C at 2.092, 1 C at 2.232", "move_off_the_site_ang": 0.33, "bader_charge_e": 1.24, "gap_on_a_mesh_that_misses_the_band_edges_eV": 0.64}}, {"height_ang": 4.09, "segregation_energy_eV": {"r2SCAN": 0.101}, "r2SCAN": {"without_the_guest": {"stacking": "cubic", "neighbours_ang": "4 C at 1.885", "bader_charge_e": 2.9}, "neighbours_ang": "1 C at 2.119, 2 C at 2.129, 1 C at 2.198", "move_off_the_site_ang": 0.33, "bader_charge_e": 1.25, "gap_on_a_mesh_that_misses_the_band_edges_eV": 0.6}}, {"height_ang": -13.54, "segregation_energy_eV": {"r2SCAN": 0.016}, "r2SCAN": {"without_the_guest": {"stacking": "cubic", "neighbours_ang": "4 C at 1.885", "bader_charge_e": 2.9}, "neighbours_ang": "1 C at 2.102, 2 C at 2.115, 1 C at 2.213", "move_off_the_site_ang": 0.34, "bader_charge_e": 1.25, "gap_on_a_mesh_that_misses_the_band_edges_eV": 0.62}}, {"height_ang": 14.16, "role": "the reference", "stands_at_eV": 0.0, "r2SCAN": {"without_the_guest": {"stacking": "hexagonal", "neighbours_ang": "3 C at 1.886, 1 C at 1.894", "bader_charge_e": 2.88}, "neighbours_ang": "3 C at 2.094, 1 C at 2.262", "move_off_the_site_ang": 0.35, "bader_charge_e": 1.21, "gap_on_a_mesh_that_misses_the_band_edges_eV": 0.61}}], "relaxation_volume_at_the_reference_from_the_cell's_pressure_r2SCAN_ang3": 11.0, "clean_fault_r2SCAN": {"energy_mJ_per_m2": 2.3, "expansion_along_the_normal_ang": 0.0, "volume_for_each_site_ang3": 10.33}, "perfect_crystal_r2SCAN": {"space_group": "P6_3mc (186)", "unstrained_cell_to_which_the_indices_refer": {"a_ang": 3.079, "b_ang": 3.079, "c_ang": 15.107, "alpha": 90.0, "beta": 90.0, "gamma": 120.0}, "bulk_modulus_at_fixed_shape_and_sites_GPa": 227, "unstrained_gap_eV": 2.4}, "structures_r2SCAN": {"about": "The atoms are those nearest the guest, in Å from it, with z along the fault's normal.", "cell_ang": [[9.236, -5.332, 0.0], [0.0, 10.664, 0.0], [-1.539, -0.889, 30.214]], "at_a_height_of_-0.95_ang": ["Te 0.000 0.000 0.000", "C 1.446 -1.227 -0.868", "C -0.340 1.866 -0.868", "C -0.347 -0.200 2.059", "C -1.821 -1.051 -0.737", "Si 1.286 2.530 -0.102", "Si 2.835 -0.152 -0.102", "Si 1.277 0.737 2.446", "Si -1.867 2.576 -0.116", "Si 1.298 -2.905 -0.116", "Si 1.307 -1.079 -2.705", "Si -0.281 1.671 -2.705", "Si -0.296 -1.995 2.489", "Si -1.876 0.740 2.489", "C 1.249 2.513 1.795", "C 2.801 -0.175 1.794", "C 2.813 1.624 -0.747", "Si -1.791 -1.034 -2.639", "Si -3.352 -0.143 -0.091", "Si -1.800 -2.832 -0.091"], "at_the_reference": ["Te 0.000 0.000 0.000", "C -1.795 -1.036 -0.290", "C 1.795 -1.038 -0.290", "C -0.002 2.073 -0.290", "C 0.000 0.000 2.262", "Si 1.552 -0.897 -2.191", "Si -0.001 1.792 -2.191", "Si -1.553 -0.897 -2.191", "Si 1.575 2.742 0.374", "Si 3.162 -0.007 0.374", "Si -1.587 -2.737 0.374", "Si -3.163 -0.006 0.374", "Si 1.586 -2.737 0.374", "Si -1.577 2.742 0.374", "C 1.551 0.896 -2.790", "C -0.001 -1.792 -2.790", "C -1.553 0.896 -2.790", "Si -1.551 -0.895 2.865", "Si 1.550 -0.896 2.865", "Si -0.001 1.790 2.865"]}, "run_times": ["r²SCAN relaxation of the perfect crystal, in the DFT code (12 atoms): 18 s on 8 vCPUs (AMD EPYC).", "r²SCAN relaxation of a fault, with single points of it and of the perfect crystal, in the DFT code (24 atoms): 81 s on 16 vCPUs (Intel Xeon 6975P-C).", "a search of a guest's sites and forms on the learned potential PET-MAD (288 atoms): 126 s on 16 vCPUs (Intel Xeon).", "r²SCAN runs of the wide cell without a guest, in the DFT code, 2 runs (288 atoms): 26 to 174 s each on 16 vCPUs (AMD EPYC 9755).", "r²SCAN relaxation and single point of a guest at one site, in the DFT code, 42 runs (288 atoms): 301 to 1,255 s each on 16 vCPUs (AMD EPYC, Intel Xeon).", "HSE06 single points on r²SCAN's structures, in the DFT code (288 atoms): 61 s on one H100.", "PBEsol search for the perfect crystal's volume, in the DFT code (12 atoms): 4 s on 8 vCPUs (AMD EPYC).", "PBEsol single points on r²SCAN's structures, in the DFT code, 4 runs (288 atoms): 221 to 349 s each on 16 vCPUs (AMD EPYC 9755, Intel Xeon 6975P-C, Intel Xeon Platinum 8488C)."]}